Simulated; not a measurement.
{"material": "I4/mmm Ba₂SnO₄(001) on Pa-3 RuS₂(100)", "family": "junctions of semiconductors and insulators", "design": {"substrate": "RuS2", "film": "Ba2SnO4", "fit": 1}, "method": "One abrupt interface between two stoichiometric slabs in vacuum, at 0 K, with the film strained to the substrate. Indices are on the axes of each space group's standard setting. Each crystal was relaxed beforehand in r²SCAN+rVV10 in VASP. The learned potential PET-MAD ranked its faces and endings, and with D3 chose the arrangement, and but for magnetic metals and some other magnets set the film's thinning and inner displacements and each slab's far face, which DFT holds as they are. r²SCAN+rVV10 in our DFT code (PAW, 480 eV, dipole correction) relaxed up to 6 Å on each side of the interface, and the same atoms of each slab alone, for up to three pairs of endings. The values are those of the pair with the highest work of separation less the cost of its two cuts, which is the potential's less what the bare slabs gain in DFT. Band edges are those of the unstrained bulk crystals in HSE06, plus any spin–orbit shift from r²SCAN in VASP, lined up by the atoms' potentials in each slab's middle, and followed to the interface along any field there.", "check_against_measurements": {"summary": "The valence offsets were compared with published measurements on 103 pairs, whatever face was measured, and the conduction offsets on 40, many of them derived from measured gaps. They were 0.91 and 0.93 eV off (root mean square). Half of the valence offsets were within 0.38 eV, but 19 missed by over 1 eV, and the worst by 3.9 eV. Sorted afterwards, those with a face that is said to be made neutral by a partly filled plane, or with a warning of a field, did no better than predicting no change, and those with a gap of over 6 eV were about 1.2 eV off. The work and the dipole are unchecked. About a fifth of the library was added after this comparison: most of its magnets, ordered alloys and semimetals, every crystal of over 24 atoms, and those with Pr, Nd or a noble gas.", "properties": {"valence offset": {"bar": "missed, with a mean error in a change of 0.92 eV, against a bar of 0.35 and 1.76 for predicting no change", "least_change_taken_as_resolved": "0.95 eV"}, "conduction offset": {"bar": "missed, with a mean error in a change of 0.70 eV, against a bar of 0.35 and 1.42 for predicting no change", "least_change_taken_as_resolved": "0.95 eV"}}}, "known_limit": "Our DFT code often warns that a k-mesh, which is shifted off Γ, lacks the crystal's symmetry. For 107 bulk crystals with that warning, the HSE06 gaps were within 0.1 eV of VASP's. Its effect on the slabs is untested.", "warnings": ["Nothing tests how far the two crystals would react in time, or whether this interface could be grown. Other faces, endings or oxygen contents can give very different values."], "substrate": {"formula": "RuS2", "space_group": "Pa-3", "lattice_lengths_A": [5.618, 5.618, 5.618], "face": "(100)", "cells_in_the_ending": 1, "outer_planes_before_relaxing": "S₂, Ru₂ at 0.6 Å, S₂ at 1.3 Å, S₂ at 2.8 Å", "on_the_relaxed_bare_face": "each element's outermost atom lies at a depth of 0.0 Å for S and 0.7 Å for Ru", "hse06_gap_eV": 1.75, "r2scan_rvv10_gap_without_spin_orbit_coupling_eV": 0.89, "spin_orbit_coupling_included": true, "bare_ionisation_energy_eV": 6.11, "bare_electron_affinity_eV": 4.36}, "film": {"formula": "Ba2SnO4", "space_group": "I4/mmm", "lattice_lengths_A": [4.144, 4.144, 13.277], "face": "(001)", "cells_in_the_ending": 1, "outer_planes_before_relaxing": "BaO, SnO₂ at 2.1 Å", "on_the_relaxed_bare_face": "each element's outermost atom lies at a depth of 0.0 Å for O, 0.0 Å for Ba and 2.1 Å for Sn", "note": "The lattice lengths are the unstrained crystal's, and the bare levels the strained film's.", "hse06_gap_eV": 4.42, "r2scan_rvv10_gap_without_spin_orbit_coupling_eV": 3.47, "spin_orbit_coupling_included": true, "bare_ionisation_energy_eV": 4.62, "bare_electron_affinity_eV": 0.2}, "fit": "2 cells of Ba₂SnO₄(001) on 1 of RuS₂(100), with [110] along [010], in 31.6 Å² and 90 atoms; the film is strained by −4.1% and −4.1% in the plane and +3.4% along its normal", "values": {"valence_offset_eV": 0.46, "conduction_offset_eV": 3.14, "work_of_separation_J_per_m2": 0.55, "shortest_distance_across_A": 3.23, "interface_dipole_eV": -1.02, "alignment": "staggered (type II), with the lower conduction edge in RuS₂ and the higher valence edge in Ba₂SnO₄"}, "standard_errors": {}, "definitions": {"valence_offset_eV": "The film's valence edge less the substrate's.", "conduction_offset_eV": "The film's conduction edge less the substrate's.", "work_of_separation_J_per_m2": "The energy to part the interface into two relaxed slabs, with the film still strained.", "shortest_distance_across_A": "The shortest distance between an atom of the substrate and one of the film.", "interface_dipole_eV": "How far joining raises the film's levels against the substrate's, from where a common vacuum level puts them."}, "search": ["the learned potential PET-MAD, with D3's dispersion, relaxed 32 placings, and has a work of separation of 0.57 J/m² for this one", "RuS₂ ends, before relaxing and in one cell of its face, in S₂, Ru₂ at 0.6 Å, S₂ at 1.3 Å, S₂ at 2.8 Å", "Ba₂SnO₄ ends, before relaxing and in one cell of its face, in BaO, SnO₂ at 2.1 Å"], "other_endings": [], "bonding": "shortest distance across 3.23 Å (Ba–S, the film's atom first); contacts within 1.17 times their covalent radii and 0.7 Å of both atoms' shortest: Ba–S 6.3 per nm² at 3.23 Å", "structure": {"cell_A": [[5.618, 0.0, 0.0], [0.0, 5.618, 0.0], [0.0, 0.0, 56.0]], "symbols": "S S Ru Ru S S S S Ru Ru S S S S Ru Ru S S S S Ru Ru S S S S Ru Ru S S S S Ru Ru S S S S Ru Ru S S S S Ru Ru S S O Ba Sn O O Ba O O Ba Sn O O Ba O O Ba Sn O O Ba O O Ba Sn O O Ba O O Ba Sn O O Ba O O Ba Sn O O Ba O", "substrate_atoms": 48, "positions_from_the_learned_potential_A": [[3.44, 3.38, 7.09], [4.99, 0.56, 7.09], [5.59, 2.7, 7.79], [2.85, 5.5, 7.79], [2.18, 2.1, 8.29], [0.63, 4.91, 8.3], [3.43, 4.97, 9.86], [5.0, 2.16, 9.86], [5.61, 5.61, 10.5], [2.82, 2.8, 10.5], [2.17, 0.63, 11.14], [0.64, 3.44, 11.14], [3.44, 3.44, 12.68], [4.99, 0.63, 12.68], [0.0, 2.81, 13.31], [2.81, 0.0, 13.31], [2.18, 2.18, 13.94], [0.63, 4.99, 13.94], [3.44, 4.99, 15.49], [4.99, 2.18, 15.49], [0.0, 0.0, 16.12], [2.81, 2.81, 16.12], [2.18, 0.63, 16.75], [0.63, 3.44, 16.75], [3.44, 3.44, 18.3], [4.99, 0.63, 18.3], [0.0, 2.81, 18.93], [2.81, 0.0, 18.93], [2.18, 2.18, 19.56], [0.63, 4.99, 19.56], [3.44, 4.99, 21.11], [4.99, 2.18, 21.11], [0.0, 0.0, 21.74], [2.81, 2.81, 21.74], [2.18, 0.63, 22.37], [0.63, 3.44, 22.37], [3.44, 3.44, 23.92], [4.98, 0.63, 23.92], [0.01, 2.81, 24.55], [2.79, 5.62, 24.55], [2.18, 2.16, 25.18], [0.63, 4.97, 25.18], [3.44, 4.92, 26.76], [4.98, 2.11, 26.76], [0.04, 5.52, 27.24], [2.77, 2.71, 27.24], [2.16, 0.6, 27.91], [0.65, 3.4, 27.91], [2.84, 2.6, 48.91], [2.84, 5.41, 48.87], [2.84, 2.6, 46.83], [1.43, 1.19, 46.83], [4.24, 1.19, 46.82], [2.83, 5.41, 44.79], [2.84, 2.6, 44.7], [2.83, 5.4, 42.1], [2.84, 2.6, 42.01], [2.83, 5.4, 39.97], [4.24, 1.19, 39.97], [1.43, 1.19, 39.97], [2.84, 2.6, 37.93], [2.83, 5.4, 37.85], [2.83, 2.6, 35.24], [2.83, 5.4, 35.15], [2.84, 2.6, 33.09], [1.23, 1.4, 33.1], [4.03, 0.98, 33.12], [2.84, 5.4, 30.99], [2.86, 2.61, 31.01], [0.03, 5.4, 48.91], [0.03, 2.6, 48.87], [0.03, 5.41, 46.83], [4.24, 4.0, 46.83], [1.43, 4.0, 46.82], [0.02, 2.6, 44.79], [0.03, 5.41, 44.7], [0.03, 2.59, 42.1], [0.03, 5.41, 42.01], [0.03, 2.6, 39.97], [1.43, 4.0, 39.97], [4.24, 4.0, 39.97], [0.03, 5.41, 37.93], [0.03, 2.59, 37.85], [0.03, 5.41, 35.24], [0.03, 2.6, 35.15], [0.03, 5.41, 33.09], [4.45, 3.79, 33.12], [1.64, 4.21, 33.11], [0.02, 2.59, 31.0], [0.01, 5.41, 31.01]], "relaxed_positions_A": [[3.44, 3.38, 7.09], [4.99, 0.56, 7.09], [5.59, 2.7, 7.79], [2.85, 5.5, 7.79], [2.18, 2.1, 8.29], [0.63, 4.91, 8.3], [3.43, 4.97, 9.86], [5.0, 2.16, 9.86], [5.61, 5.61, 10.5], [2.82, 2.8, 10.5], [2.17, 0.63, 11.14], [0.64, 3.44, 11.14], [3.44, 3.44, 12.68], [4.99, 0.63, 12.68], [0.0, 2.81, 13.31], [2.81, 0.0, 13.31], [2.18, 2.18, 13.94], [0.63, 4.99, 13.94], [3.44, 4.99, 15.49], [4.99, 2.18, 15.49], [0.0, 0.0, 16.12], [2.81, 2.81, 16.12], [2.18, 0.63, 16.75], [0.63, 3.44, 16.75], [3.44, 3.44, 18.3], [4.99, 0.63, 18.3], [0.0, 2.81, 18.93], [2.81, 0.0, 18.93], [2.18, 2.18, 19.56], [0.63, 4.99, 19.56], [3.44, 4.99, 21.11], [4.99, 2.18, 21.11], [0.0, 0.0, 21.74], [2.81, 2.81, 21.74], [2.18, 0.63, 22.37], [0.63, 3.44, 22.37], [3.45, 3.44, 23.91], [4.98, 0.63, 23.91], [0.0, 2.8, 24.55], [2.81, 5.61, 24.55], [2.18, 2.17, 25.19], [0.63, 4.98, 25.19], [3.44, 4.93, 26.75], [4.99, 2.12, 26.75], [0.04, 5.52, 27.27], [2.78, 2.72, 27.27], [2.16, 0.61, 27.92], [0.65, 3.42, 27.92], [2.83, 2.59, 48.85], [2.84, 5.4, 48.81], [2.83, 2.59, 46.76], [1.43, 1.19, 46.76], [4.24, 1.19, 46.76], [2.83, 5.4, 44.73], [2.83, 2.59, 44.64], [2.83, 5.4, 42.04], [2.83, 2.59, 41.95], [2.83, 5.4, 39.91], [4.24, 1.18, 39.91], [1.43, 1.19, 39.91], [2.83, 2.59, 37.87], [2.83, 5.4, 37.79], [2.83, 2.59, 35.16], [2.83, 5.4, 35.1], [2.83, 2.59, 33.03], [1.26, 1.36, 33.03], [4.06, 1.01, 33.05], [2.84, 5.38, 30.97], [2.85, 2.6, 30.93], [0.03, 5.4, 48.85], [0.03, 2.59, 48.81], [0.03, 5.4, 46.76], [4.24, 4.0, 46.76], [1.43, 4.0, 46.76], [0.02, 2.59, 44.73], [0.02, 5.4, 44.64], [0.02, 2.59, 42.04], [0.02, 5.4, 41.95], [0.02, 2.59, 39.91], [1.43, 3.99, 39.91], [4.24, 3.99, 39.91], [0.02, 5.4, 37.87], [0.02, 2.59, 37.79], [0.03, 5.4, 35.16], [0.03, 2.59, 35.1], [0.02, 5.4, 33.03], [4.42, 3.82, 33.05], [1.6, 4.17, 33.03], [0.01, 2.57, 30.97], [0.01, 5.41, 30.93]], "largest_force_eV_per_A": 0.066}, "notes_on_the_results": {"warnings": ["In the slab of Ba₂SnO₄, the elements' potentials have shifted from the bulk's by amounts that differ by 0.27 eV, and their mean places its edges."]}, "run_times": ["structure search with the learned potential PET-MAD and D3 (90 atoms): 157 s on 16 vCPUs (AMD EPYC).", "r²SCAN+rVV10 potentials and edges of a bulk crystal in our DFT code, 2 runs (7 to 12 atoms): 5 s each on 16 vCPUs (AMD EPYC).", "HSE06 band edges of a bulk crystal in our DFT code, 2 runs (7 to 12 atoms): 8 to 9 s each on 16 vCPUs (AMD EPYC, Intel Xeon).", "r²SCAN+rVV10 relaxation of a slab in our DFT code, 3 runs (42 to 90 atoms): 52 to 364 s each on 16 vCPUs (AMD EPYC, Intel Xeon).", "r²SCAN+rVV10 single point of a slab in our DFT code, 3 runs (42 to 90 atoms): 21 to 221 s each on 16 vCPUs (AMD EPYC, Intel Xeon)."]}